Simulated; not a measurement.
{"formula": "V10Ge6N", "space_group": "P-31m", "property": "orbital make-up of the electronic states", "method": {"name": "r²SCAN, with Löwdin's projections of the states", "program": "our DFT code", "known_error": "In our tests on 61 crystals, our DFT code and VASP agreed within 0.05 eV on a centre and 1 point on a share nine times in ten, but another choice of orbitals often changes a share by 10 to 60% of itself, and typically moves a centre by 0.1 eV, or by 0.3 for an early metal's d and 0.7 for a metal's p."}, "notes": ["Our DFT code projects the states on free atoms' orbitals, made orthogonal by Löwdin's method, and our own script averages over energy, so counts and shares are approximate.", "A shell's centre is the mean energy of the middle 80% of its filled states, over all its element's atoms, and its marks are the means around their 10% and 90% points. Its count includes its share of the bonds, so a formally empty shell has one too.", "What a shell has below the lowest energy that is counted, as in the 2s bands of N, O and F, is left out, so its count can be short.", "Energies are from the Fermi level, and states are counted down to −12 eV, or −17 for Ge 4s. A shell may have gaps between its marks, so its centre is a mean and needn't be a level. Weight in a distant band can pull a mark far out, and the centre too.", "Densities of states are of both spins, and are converged to about 5%, except beside narrow peaks and in dips. Those at the Fermi level are averaged over about 0.1 eV, so beside a steep edge they take in its tail.", "The rest of the states lies in shells that aren't named, such as most elements' outer s, or in no orbital, as between the atoms. Most metals' empty p shells aren't projected on, so their neighbours' counts and shares take in part of that weight.", "The remaining notes are on the crystal's structure and ground state.", "r²SCAN can give a metal moments that are too large, or that the real one lacks, and can choose the wrong order."], "caution": "The crystal's structure or ground state is in some doubt; see the notes after the results.", "structure": {"cell": {"a": 7.306, "c": 4.895}, "sites": [["V", "2c", "1/3", "2/3", 0], ["V", "2d", "1/3", "2/3", 0.5], ["V", "6k", 0.2308, 0, 0.2392], ["Ge", "6k", 0.4007, 0, 0.7453], ["N", "1a", 0, 0, 0]], "relaxed_in": "r²SCAN", "starting_structure": "a guess, made by putting other elements into another crystal's structure, and relaxing or resizing it with learned potentials"}, "values": {"filled_shells": {"V 3d": {"electrons_per_atom": 4.0, "centre_eV": -2.04, "lower_mark_eV": -5.2, "upper_mark_eV": -0.4}, "Ge 4s": {"electrons_per_atom": 1.4, "centre_eV": -9.73, "lower_mark_eV": -11.5, "upper_mark_eV": -5.9}, "Ge 4p": {"electrons_per_atom": 3.1, "centre_eV": -3.88, "lower_mark_eV": -7.0, "upper_mark_eV": -1.9}, "N 2p": {"electrons_per_atom": 4.1, "centre_eV": -5.89, "lower_mark_eV": -6.7, "upper_mark_eV": -4.0}}, "states_at_the_fermi_level_per_eV_per_atom": 0.68, "mean_states_per_eV_per_atom_in_ranges_from_the_fermi_level": {"−1.5 to 0 eV": 0.67, "−0.3 to 0 eV": 0.69, "0 to 0.3 eV": 0.48, "0 to 1.5 eV": 0.88}, "shares_at_the_fermi_level_percent": {"V 3d": 92, "Ge 4p": 4, "the rest": 3}, "states_at_the_fermi_level_per_eV_per_atom_of_its_element": {"V 3d": 1.07, "Ge 4s": 0.008, "Ge 4p": 0.082, "N 2p": 0.026}}, "ground_state": {"method": "r²SCAN", "program": "our DFT code", "energy_above_hull_meV_per_atom": 0, "magnetic_order": "ferrimagnetic", "kind_of_order_is_decided_in_this_method": false}, "notes_on_the_results": {"notes": ["Within 1.5 eV of the Fermi level the density of states, per eV and atom and averaged over about 0.1 eV, is highest (1.23) at +0.95 eV. Within 1.5 eV of the Fermi level it is lowest (0.43) at +0.15 eV.", "The remaining notes are on the crystal's structure and ground state.", "The magnetic order is undecided, since the lowest states are too close to rank with confidence.", "In its magnetic order, a distortion shifts atoms by up to 0.02 Å, which is averaged out in the structure that is given."]}, "run_times": {"this_property": ["Our DFT code, r²SCAN single point with density of states (17 atoms, 252 k-points, 1,694-point k-mesh for the density of states, spin-polarised): 3.2 min on 16 vCPUs (AMD EPYC)."]}}